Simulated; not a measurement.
{"material": "F-43m InAs(110) on I4/mmm Ca₄Sb₂O(001)", "family": "junctions of semiconductors and insulators", "design": {"substrate": "Ca4Sb2O", "film": "InAs", "fit": 1}, "method": "One abrupt interface between two stoichiometric slabs in vacuum, at 0 K, with the film strained to the substrate. Indices are on the axes of each space group's standard setting. Each crystal was relaxed beforehand in r²SCAN+rVV10 in VASP. The learned potential PET-MAD ranked its faces and endings, and with D3 chose the arrangement, and but for magnetic metals and some other magnets set the film's thinning and inner displacements and each slab's far face, which DFT holds as they are. r²SCAN+rVV10 in our DFT code (PAW, 480 eV, dipole correction) relaxed up to 6 Å on each side of the interface, and the same atoms of each slab alone, for up to three pairs of endings. The values are those of the pair with the highest work of separation less the cost of its two cuts, which is the potential's less what the bare slabs gain in DFT. Band edges are those of the unstrained bulk crystals in HSE06, plus any spin–orbit shift from r²SCAN in VASP, lined up by the atoms' potentials in each slab's middle, and followed to the interface along any field there.", "check_against_measurements": {"summary": "The valence offsets were compared with published measurements on 103 pairs, whatever face was measured, and the conduction offsets on 40, many of them derived from measured gaps. They were 0.91 and 0.93 eV off (root mean square). Half of the valence offsets were within 0.38 eV, but 19 missed by over 1 eV, and the worst by 3.9 eV. Sorted afterwards, those with a face that is said to be made neutral by a partly filled plane, or with a warning of a field, did no better than predicting no change, and those with a gap of over 6 eV were about 1.2 eV off. The work and the dipole are unchecked. About a fifth of the library was added after this comparison: most of its magnets, ordered alloys and semimetals, every crystal of over 24 atoms, and those with Pr, Nd or a noble gas.", "properties": {"valence offset": {"bar": "missed, with a mean error in a change of 0.92 eV, against a bar of 0.35 and 1.76 for predicting no change", "least_change_taken_as_resolved": "0.95 eV"}, "conduction offset": {"bar": "missed, with a mean error in a change of 0.70 eV, against a bar of 0.35 and 1.42 for predicting no change", "least_change_taken_as_resolved": "0.95 eV"}}}, "known_limit": "Our DFT code often warns that a k-mesh, which is shifted off Γ, lacks the crystal's symmetry. For 107 bulk crystals with that warning, the HSE06 gaps were within 0.1 eV of VASP's. Its effect on the slabs is untested.", "warnings": ["Nothing tests how far the two crystals would react in time, or whether this interface could be grown. Other faces, endings or oxygen contents can give very different values."], "caution": "Some of these results are doubtful; see the notes after them.", "substrate": {"formula": "Ca4Sb2O", "space_group": "I4/mmm", "lattice_lengths_A": [4.679, 4.679, 16.253], "face": "(001)", "cells_in_the_ending": 1, "outer_planes_before_relaxing": "Ca, Sb at 0.4 Å, Ca₂O at 2.7 Å", "on_the_relaxed_bare_face": "each element's outermost atom lies at a depth of 0.0 Å for Ca, 0.2 Å for Sb and 2.5 Å for O", "hse06_gap_eV": 1.36, "r2scan_rvv10_gap_without_spin_orbit_coupling_eV": 1.24, "spin_orbit_coupling_included": true, "bare_ionisation_energy_eV": 4.02, "bare_electron_affinity_eV": 2.66}, "film": {"formula": "InAs", "space_group": "F-43m", "lattice_lengths_A": [6.088, 6.088, 6.088], "face": "(110)", "cells_in_the_ending": 1, "outer_planes_before_relaxing": "InAs, InAs at 2.2 Å", "on_the_relaxed_bare_face": "each element's outermost atom lies at a depth of 0.0 Å for As and 0.7 Å for In", "note": "The lattice lengths are the unstrained crystal's, and the bare levels the strained film's.", "hse06_gap_eV": 0.29, "r2scan_rvv10_gap_without_spin_orbit_coupling_eV": 0.12, "spin_orbit_coupling_included": true, "bare_ionisation_energy_eV": 5.15, "bare_electron_affinity_eV": 4.86}, "fit": "5 cells of InAs(110) on 6 of Ca₄Sb₂O(001), with [1-11] along [2-10], in 131.4 Å² and 236 atoms; the film is strained by +3.1% and −2.8% in the plane and −0.7% along its normal", "values": {"valence_offset_eV": -0.37, "conduction_offset_eV": -1.45, "work_of_separation_J_per_m2": 0.47, "shortest_distance_across_A": 2.83, "interface_dipole_eV": 0.75, "alignment": "a broken gap (type III), with the lower conduction edge in InAs and the higher valence edge in Ca₄Sb₂O"}, "standard_errors": {"valence_offset_eV": 0.2, "conduction_offset_eV": 0.2, "interface_dipole_eV": 0.2}, "definitions": {"valence_offset_eV": "The film's valence edge less the substrate's.", "conduction_offset_eV": "The film's conduction edge less the substrate's.", "work_of_separation_J_per_m2": "The energy to part the interface into two relaxed slabs, with the film still strained.", "shortest_distance_across_A": "The shortest distance between an atom of the substrate and one of the film.", "interface_dipole_eV": "How far joining raises the film's levels against the substrate's, from where a common vacuum level puts them.", "standard_errors": "Rough allowances for tied endings, a field in a slab, charge in r²SCAN's bands or a semimetal's gap on the k-mesh. They aren't statistical, and leave out the method's own error."}, "search": ["the learned potential PET-MAD, with D3's dispersion, relaxed 32 placings, and has a work of separation of 0.53 J/m² for this one", "Ca₄Sb₂O ends, before relaxing and in one cell of its face, in Ca, Sb at 0.4 Å, Ca₂O at 2.7 Å", "InAs ends, before relaxing and in one cell of its face, in InAs, InAs at 2.2 Å"], "other_endings": [], "bonding": "shortest distance across 2.83 Å (As–Ca, the film's atom first); contacts within 1.17 times their covalent radii and 0.7 Å of both atoms' shortest: As–Ca 5.3 per nm² at 2.83–3.31 Å, In–Sb 1.5 per nm² at 3.02–3.13 Å, In–Ca 3.8 per nm² at 3.55–3.72 Å", "structure": {"cell_A": [[4.679, 9.358, 0.0], [-9.358, 9.358, 0.0], [0.0, 0.0, 60.48]], "symbols": "Ca Sb Ca Ca O Sb Ca Ca Sb Ca Ca O Sb Ca Ca Sb Ca Ca O Sb Ca Ca Sb Ca Ca O Sb Ca Ca Sb Ca Ca O Sb Ca Ca Sb Ca Ca O Sb Ca Ca Sb Ca Ca O Sb Ca Ca Sb Ca Ca O Sb Ca Ca Sb Ca Ca O Sb Ca Ca Sb Ca Ca O Sb Ca Ca Sb Ca Ca O Sb Ca Ca Sb Ca Ca O Sb Ca Ca Sb Ca Ca O Sb Ca Ca Sb Ca Ca O Sb Ca Ca Sb Ca Ca O Sb Ca Ca Sb Ca Ca O Sb Ca Ca Sb Ca Ca O Sb Ca Ca Sb Ca Ca O Sb Ca In As In As In As In As In As In As In As In As In As In As In As In As In As In As In As In As In As In As In As In As In As In As In As In As In As In As In As In As In As In As In As In As In As In As In As In As In As In As In As In As In As In As In As In As In As In As In As In As In As In As In As In As In As In As In As", "substrate_atoms": 126, "positions_from_the_learned_potential_A": [[0.0, 14.04, 7.45], [-2.34, 7.02, 7.69], [-2.34, 9.35, 9.98], [0.0, 7.02, 9.98], [-0.0, 9.36, 9.92], [-2.34, 7.02, 12.25], [-0.0, 9.36, 12.67], [-2.34, 7.02, 15.42], [-0.0, 9.36, 15.84], [-0.0, 7.02, 18.11], [-2.34, 9.36, 18.11], [-2.34, 7.02, 18.11], [-0.0, 9.36, 20.37], [-2.34, 7.02, 20.79], [-4.68, 4.68, 23.55], [-2.34, 7.02, 23.97], [-2.36, 4.69, 26.2], [-4.66, 7.01, 26.25], [-4.66, 4.67, 26.18], [-2.41, 7.06, 28.51], [-0.08, 9.4, 28.72], [-4.68, 9.36, 7.45], [-2.34, 11.7, 7.69], [-2.34, 14.03, 9.98], [0.0, 11.7, 9.98], [-0.0, 14.04, 9.92], [-2.34, 11.7, 12.25], [-0.0, 14.04, 12.67], [-2.34, 11.7, 15.42], [-0.0, 14.04, 15.84], [-0.0, 11.7, 18.11], [-2.34, 14.04, 18.11], [-2.34, 11.7, 18.11], [-0.0, 14.04, 20.37], [-2.34, 11.7, 20.79], [-4.68, 9.36, 23.55], [-2.34, 11.7, 23.97], [-2.39, 9.37, 26.24], [-4.68, 11.69, 26.21], [-4.74, 9.36, 26.28], [-2.31, 11.74, 28.34], [-0.0, 13.94, 28.89], [-4.68, 14.04, 7.45], [-2.34, 16.38, 7.69], [-7.02, 9.35, 9.98], [-4.68, 7.02, 9.98], [-4.68, 9.36, 9.92], [-2.34, 16.38, 12.25], [-4.68, 9.36, 12.67], [-7.02, 7.02, 15.42], [-4.68, 9.36, 15.84], [-4.68, 7.02, 18.11], [-7.02, 9.36, 18.11], [-2.34, 16.38, 18.11], [-4.68, 9.36, 20.37], [-2.34, 16.38, 20.79], [-4.68, 14.04, 23.55], [-2.34, 16.38, 23.97], [-2.32, 14.0, 26.16], [-4.65, 16.38, 26.21], [-4.7, 14.03, 26.25], [-2.38, 16.23, 28.45], [-4.71, 9.4, 28.89], [-4.68, 18.72, 7.45], [-7.02, 11.7, 7.69], [-7.02, 14.03, 9.98], [-4.68, 11.7, 9.98], [-4.68, 14.04, 9.92], [-7.02, 11.7, 12.25], [-4.68, 14.04, 12.67], [-7.02, 11.7, 15.42], [-4.68, 14.04, 15.84], [-4.68, 11.7, 18.11], [2.34, 4.68, 18.11], [-7.02, 11.7, 18.11], [-4.68, 14.04, 20.37], [-7.02, 11.7, 20.79], [-9.36, 9.36, 23.55], [-7.02, 11.7, 23.97], [-7.04, 9.34, 26.22], [0.03, 2.32, 26.22], [-9.33, 9.35, 26.01], [-7.05, 11.83, 28.64], [-4.63, 13.95, 28.75], [0.0, 4.68, 7.45], [2.34, 7.02, 7.69], [2.34, 9.35, 9.98], [-4.68, 16.38, 9.98], [-4.68, 18.71, 9.92], [2.34, 7.02, 12.25], [4.68, 9.36, 12.67], [2.34, 7.02, 15.42], [4.68, 9.36, 15.84], [-4.68, 16.38, 18.11], [2.34, 9.36, 18.11], [2.34, 7.02, 18.11], [4.68, 9.36, 20.37], [2.34, 7.02, 20.79], [0.0, 4.68, 23.55], [2.34, 7.02, 23.97], [2.34, 4.69, 26.21], [-0.06, 7.04, 26.19], [-0.0, 4.7, 26.23], [2.4, 7.08, 28.55], [-9.19, 9.34, 29.32], [0.0, 9.36, 7.45], [2.34, 11.7, 7.69], [-2.34, 4.68, 9.98], [0.0, 2.34, 9.98], [-0.0, 4.68, 9.92], [2.34, 11.7, 12.25], [-0.0, 4.68, 12.67], [-2.34, 2.34, 15.42], [-0.0, 4.68, 15.84], [-0.0, 2.34, 18.11], [-2.34, 4.68, 18.11], [2.34, 11.7, 18.11], [-0.0, 4.68, 20.37], [2.34, 11.7, 20.79], [0.0, 9.36, 23.55], [2.34, 11.7, 23.97], [2.41, 9.37, 26.23], [0.0, 11.7, 26.19], [0.03, 9.34, 26.35], [-2.22, 2.23, 28.47], [-0.11, 4.77, 28.68], [-4.7, 8.41, 52.28], [-7.17, 8.66, 53.03], [-7.77, 9.88, 50.74], [-6.62, 12.24, 50.61], [-4.52, 8.04, 48.48], [-7.1, 8.53, 48.54], [-7.79, 9.89, 46.38], [-6.63, 12.24, 46.38], [-1.7, 2.4, 44.24], [-7.09, 8.5, 44.24], [-7.79, 9.89, 42.1], [-1.01, 1.01, 42.1], [-4.51, 8.01, 39.97], [-7.09, 8.5, 39.97], [-7.79, 9.89, 37.83], [-6.63, 12.24, 37.83], [-4.51, 8.08, 35.79], [-7.1, 8.5, 35.71], [-7.78, 9.95, 33.66], [-6.62, 12.28, 33.63], [-4.6, 8.3, 32.19], [-7.03, 8.88, 31.4], [1.85, 4.66, 52.28], [-0.62, 4.92, 53.03], [-1.22, 6.14, 50.74], [-0.07, 8.49, 50.61], [2.03, 4.29, 48.48], [-0.55, 4.79, 48.54], [-1.23, 6.14, 46.38], [-0.08, 8.5, 46.38], [-4.51, 8.01, 44.24], [-0.54, 4.76, 44.24], [-1.23, 6.14, 42.1], [-3.82, 6.63, 42.1], [2.04, 4.27, 39.97], [-0.54, 4.76, 39.97], [-1.23, 6.14, 37.83], [-0.08, 8.5, 37.83], [2.04, 4.33, 35.75], [-0.55, 4.69, 35.73], [-1.15, 6.08, 33.62], [-0.01, 8.44, 33.55], [-7.35, 13.33, 31.37], [-0.47, 4.83, 31.44], [-0.96, 10.28, 52.28], [-3.43, 10.54, 53.03], [-4.03, 11.75, 50.74], [-2.87, 14.11, 50.61], [-0.77, 9.91, 48.48], [-3.36, 10.4, 48.54], [-4.04, 11.76, 46.38], [-2.88, 14.12, 46.38], [2.04, 4.27, 44.24], [-3.35, 10.37, 44.24], [-4.04, 11.76, 42.1], [-6.63, 12.24, 42.1], [-0.77, 9.89, 39.97], [-3.35, 10.37, 39.97], [-4.04, 11.76, 37.83], [-2.88, 14.12, 37.83], [-0.73, 9.87, 35.72], [-3.3, 10.41, 35.67], [-4.06, 11.84, 33.59], [-2.92, 14.22, 33.44], [-1.03, 10.25, 32.03], [-3.5, 10.47, 31.39], [-3.77, 15.89, 52.28], [3.12, 6.79, 53.03], [2.52, 8.01, 50.74], [-1.0, 1.01, 50.61], [-3.58, 15.52, 48.48], [3.19, 6.66, 48.54], [2.51, 8.01, 46.38], [-1.01, 1.01, 46.38], [-0.77, 9.89, 44.24], [3.2, 6.63, 44.24], [2.51, 8.01, 42.1], [-0.08, 8.5, 42.1], [-3.57, 15.5, 39.97], [3.2, 6.63, 39.97], [2.51, 8.01, 37.83], [-1.01, 1.01, 37.83], [-3.59, 15.51, 35.69], [3.19, 6.68, 35.6], [2.59, 7.93, 33.34], [3.67, 10.33, 33.36], [-3.27, 15.82, 31.32], [-6.03, 15.78, 31.05], [-1.9, 2.79, 52.28], [0.31, 12.41, 53.03], [-0.29, 13.62, 50.74], [-3.81, 6.62, 50.61], [-1.71, 2.42, 48.48], [0.38, 12.27, 48.54], [-0.3, 13.63, 46.38], [-3.82, 6.63, 46.38], [-3.57, 15.5, 44.24], [0.39, 12.24, 44.24], [-0.3, 13.63, 42.1], [-2.88, 14.12, 42.1], [-1.7, 2.4, 39.97], [0.39, 12.24, 39.97], [-0.3, 13.63, 37.83], [-3.82, 6.63, 37.83], [-1.69, 2.31, 35.63], [0.41, 12.22, 35.72], [-0.39, 13.59, 33.65], [-3.76, 6.5, 33.76], [-1.85, 2.61, 31.42], [0.25, 12.4, 31.42]], "relaxed_positions_A": [[0.0, 14.04, 7.45], [-2.34, 7.02, 7.69], [-2.34, 9.35, 9.98], [0.0, 7.02, 9.98], [-0.0, 9.36, 9.92], [-2.34, 7.02, 12.25], [0.0, 9.36, 12.67], [-2.34, 7.02, 15.42], [0.0, 9.36, 15.84], [0.0, 7.02, 18.11], [-2.34, 9.36, 18.11], [-2.34, 7.02, 18.11], [0.0, 9.36, 20.37], [-2.34, 7.02, 20.79], [-4.68, 4.68, 23.55], [-2.34, 7.02, 23.97], [-2.35, 4.69, 26.23], [-4.69, 7.01, 26.28], [-4.66, 4.66, 26.2], [-2.43, 7.05, 28.55], [-0.03, 9.34, 28.7], [-4.68, 9.36, 7.45], [-2.34, 11.7, 7.69], [-2.34, 14.03, 9.98], [0.0, 11.7, 9.98], [-0.0, 14.04, 9.92], [-2.34, 11.7, 12.25], [0.0, 14.04, 12.67], [-2.34, 11.7, 15.42], [0.0, 14.04, 15.84], [0.0, 11.7, 18.11], [-2.34, 14.04, 18.11], [-2.34, 11.7, 18.11], [0.0, 14.04, 20.37], [-2.34, 11.7, 20.79], [-4.68, 9.36, 23.55], [-2.34, 11.7, 23.97], [-2.4, 9.37, 26.25], [-4.69, 11.71, 26.24], [-4.74, 9.37, 26.27], [-2.32, 11.74, 28.39], [-0.02, 13.93, 28.97], [-4.68, 14.04, 7.45], [-2.34, 16.38, 7.69], [-7.02, 9.35, 9.98], [-4.68, 7.02, 9.98], [-4.68, 9.36, 9.92], [-2.34, 16.38, 12.25], [-4.68, 9.36, 12.67], [-7.02, 7.02, 15.42], [-4.68, 9.36, 15.84], [-4.68, 7.02, 18.11], [-7.02, 9.36, 18.11], [-2.34, 16.38, 18.11], [-4.68, 9.36, 20.37], [-2.34, 16.38, 20.79], [-4.68, 14.04, 23.55], [-2.34, 16.38, 23.97], [-2.33, 14.02, 26.18], [-4.69, 16.4, 26.19], [-4.7, 14.04, 26.23], [-2.37, 16.25, 28.51], [-4.68, 9.44, 29.02], [-4.68, 18.72, 7.45], [-7.02, 11.7, 7.69], [-7.02, 14.03, 9.98], [-4.68, 11.7, 9.98], [-4.68, 14.04, 9.92], [-7.02, 11.7, 12.25], [-4.68, 14.04, 12.67], [-7.02, 11.7, 15.42], [-4.68, 14.04, 15.84], [-4.68, 11.7, 18.11], [2.34, 4.68, 18.11], [-7.02, 11.7, 18.11], [-4.68, 14.04, 20.37], [-7.02, 11.7, 20.79], [-9.36, 9.36, 23.55], [-7.02, 11.7, 23.97], [-7.05, 9.34, 26.27], [0.03, 2.31, 26.26], [-9.32, 9.36, 25.93], [-7.01, 11.83, 28.75], [-4.67, 14.08, 28.79], [0.0, 4.68, 7.45], [2.34, 7.02, 7.69], [2.34, 9.35, 9.98], [-4.68, 16.38, 9.98], [-4.68, 18.71, 9.92], [2.34, 7.02, 12.25], [4.68, 9.36, 12.67], [2.34, 7.02, 15.42], [4.68, 9.36, 15.84], [-4.68, 16.38, 18.11], [2.34, 9.36, 18.11], [2.34, 7.02, 18.11], [4.68, 9.36, 20.37], [2.34, 7.02, 20.79], [0.0, 4.68, 23.55], [2.34, 7.02, 23.97], [2.33, 4.71, 26.2], [-0.03, 7.04, 26.16], [-0.02, 4.68, 26.23], [2.27, 7.06, 28.33], [-9.41, 8.91, 29.6], [0.0, 9.36, 7.45], [2.34, 11.7, 7.69], [-2.34, 4.68, 9.98], [0.0, 2.34, 9.98], [-0.0, 4.68, 9.92], [2.34, 11.7, 12.25], [0.0, 4.68, 12.67], [-2.34, 2.34, 15.42], [0.0, 4.68, 15.84], [0.0, 2.34, 18.11], [-2.34, 4.68, 18.11], [2.34, 11.7, 18.11], [0.0, 4.68, 20.37], [2.34, 11.7, 20.79], [0.0, 9.36, 23.55], [2.34, 11.7, 23.97], [2.4, 9.35, 26.21], [-0.01, 11.7, 26.2], [-0.01, 9.37, 26.29], [-2.17, 2.2, 28.56], [-0.05, 4.82, 28.73], [-4.37, 8.31, 52.47], [-6.84, 8.57, 53.22], [-7.44, 9.79, 50.94], [-6.28, 12.14, 50.81], [-4.18, 7.94, 48.68], [-6.77, 8.44, 48.74], [-7.45, 9.79, 46.58], [-6.29, 12.15, 46.58], [-1.37, 2.3, 44.44], [-6.76, 8.41, 44.44], [-7.45, 9.79, 42.3], [-0.68, 0.92, 42.3], [-4.17, 7.92, 40.16], [-6.76, 8.41, 40.16], [-7.45, 9.79, 38.03], [-6.29, 12.15, 38.03], [-4.21, 7.97, 35.96], [-6.8, 8.45, 35.87], [-7.44, 9.89, 33.72], [-6.32, 12.26, 33.7], [-4.27, 8.17, 32.3], [-6.71, 8.7, 31.51], [2.18, 4.57, 52.47], [-0.29, 4.83, 53.22], [-0.89, 6.04, 50.94], [0.27, 8.4, 50.81], [2.37, 4.2, 48.68], [-0.22, 4.69, 48.74], [-0.9, 6.05, 46.58], [0.26, 8.41, 46.58], [-4.17, 7.92, 44.44], [-0.21, 4.66, 44.44], [-0.9, 6.05, 42.3], [-3.48, 6.53, 42.3], [2.38, 4.18, 40.16], [-0.21, 4.66, 40.16], [-0.9, 6.05, 38.03], [0.26, 8.41, 38.03], [2.37, 4.21, 35.89], [-0.22, 4.62, 35.91], [-0.83, 6.03, 33.77], [0.38, 8.37, 33.77], [-7.07, 13.44, 31.43], [-0.23, 4.82, 31.56], [-0.63, 10.18, 52.47], [-3.09, 10.44, 53.22], [-3.7, 11.66, 50.94], [-2.54, 14.01, 50.81], [-0.44, 9.81, 48.68], [-3.02, 10.31, 48.74], [-3.71, 11.66, 46.58], [-2.55, 14.02, 46.58], [2.38, 4.18, 44.44], [-3.01, 10.28, 44.44], [-3.71, 11.66, 42.3], [-6.29, 12.15, 42.3], [-0.43, 9.79, 40.16], [-3.01, 10.28, 40.16], [-3.71, 11.66, 38.03], [-2.55, 14.02, 38.03], [-0.43, 9.77, 35.91], [-3.01, 10.31, 35.87], [-3.78, 11.71, 33.73], [-2.54, 14.05, 33.75], [-0.69, 10.18, 32.25], [-3.16, 10.36, 31.53], [-3.43, 15.8, 52.47], [3.46, 6.7, 53.22], [2.86, 7.92, 50.94], [-0.67, 0.91, 50.81], [-3.24, 15.43, 48.68], [3.53, 6.56, 48.74], [2.84, 7.92, 46.58], [-0.68, 0.92, 46.58], [-0.43, 9.79, 44.44], [3.54, 6.53, 44.44], [2.84, 7.92, 42.3], [0.26, 8.41, 42.3], [-3.24, 15.41, 40.16], [3.54, 6.53, 40.16], [2.84, 7.92, 38.03], [-0.68, 0.92, 38.03], [-3.26, 15.42, 35.89], [3.53, 6.57, 35.88], [3.01, 7.81, 33.6], [3.98, 10.28, 33.49], [-3.12, 15.71, 31.75], [-5.72, 15.87, 31.35], [-1.56, 2.7, 52.47], [0.65, 12.31, 53.22], [0.05, 13.53, 50.94], [-3.47, 6.53, 50.81], [-1.37, 2.33, 48.68], [0.72, 12.18, 48.74], [0.04, 13.53, 46.58], [-3.48, 6.53, 46.58], [-3.24, 15.41, 44.44], [0.73, 12.15, 44.44], [0.04, 13.53, 42.3], [-2.55, 14.02, 42.3], [-1.37, 2.3, 40.16], [0.73, 12.15, 40.16], [0.04, 13.53, 38.03], [-3.48, 6.53, 38.03], [-1.33, 2.22, 35.78], [0.77, 12.09, 35.95], [-0.01, 13.46, 33.88], [-3.43, 6.41, 33.95], [-1.62, 2.59, 31.5], [0.48, 12.37, 31.56]], "largest_force_eV_per_A": 0.029}, "notes_on_the_results": {"warnings": ["r²SCAN all but closes InAs's gap, so its edges are less sure.", "In r²SCAN's narrower gaps the two crystals' bands overlap, so charge that passes between them may make the offsets too small.", "The crystals have begun to react or mix, and the values include that. These atoms have lost at least half of their shortest bonds to their own crystal, and are bonded to the other: 1 Ca of Ca₄Sb₂O (from O to As)."]}, "run_times": ["structure search with the learned potential PET-MAD and D3 (236 atoms): 424 s on 16 vCPUs (AMD EPYC).", "r²SCAN+rVV10 potentials and edges of a bulk crystal in our DFT code, 2 runs (2 to 7 atoms): 4 to 9 s each on 16 vCPUs (AMD EPYC).", "HSE06 band edges of a bulk crystal in our DFT code, 2 runs (2 to 7 atoms): 6 to 9 s each on 16 vCPUs (AMD EPYC).", "r²SCAN+rVV10 relaxation of a slab in our DFT code, 4 runs (110 to 236 atoms): 81 to 4,116 s each on 16 vCPUs (AMD EPYC, Intel Xeon).", "r²SCAN+rVV10 single point of a slab in our DFT code, 3 runs (110 to 236 atoms): 60 to 807 s each on 16 vCPUs (AMD EPYC, Intel Xeon)."]}